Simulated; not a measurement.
{"material": "P2₁/c Sr₂B₂O₅(101) on Cmc2₁ Y₃GaO₆(110)", "family": "junctions of semiconductors and insulators", "design": {"substrate": "Y3GaO6", "film": "Sr2B2O5", "fit": 1}, "method": "One abrupt interface between two stoichiometric slabs in vacuum, at 0 K, with the film strained to the substrate. Indices are on the axes of each space group's standard setting. Each crystal was relaxed beforehand in r²SCAN+rVV10 in VASP. The learned potential PET-MAD ranked its faces and endings, and with D3 chose the arrangement, and but for magnetic metals and some other magnets set the film's thinning and inner displacements and each slab's far face, which DFT holds as they are. r²SCAN+rVV10 in our DFT code (PAW, 480 eV, dipole correction) relaxed up to 6 Å on each side of the interface, and the same atoms of each slab alone, for up to three pairs of endings. The values are those of the pair with the highest work of separation less the cost of its two cuts, which is the potential's less what the bare slabs gain in DFT. Band edges are those of the unstrained bulk crystals in HSE06, plus any spin–orbit shift from r²SCAN in VASP, lined up by the atoms' potentials in each slab's middle, and followed to the interface along any field there.", "check_against_measurements": {"summary": "The valence offsets were compared with published measurements on 103 pairs, whatever face was measured, and the conduction offsets on 40, many of them derived from measured gaps. They were 0.91 and 0.93 eV off (root mean square). Half of the valence offsets were within 0.38 eV, but 19 missed by over 1 eV, and the worst by 3.9 eV. Sorted afterwards, those with a face that is said to be made neutral by a partly filled plane, or with a warning of a field, did no better than predicting no change, and those with a gap of over 6 eV were about 1.2 eV off. The work and the dipole are unchecked. About a fifth of the library was added after this comparison: most of its magnets, ordered alloys and semimetals, every crystal of over 24 atoms, and those with Pr, Nd or a noble gas.", "properties": {"valence offset": {"bar": "missed, with a mean error in a change of 0.92 eV, against a bar of 0.35 and 1.76 for predicting no change", "least_change_taken_as_resolved": "0.95 eV"}, "conduction offset": {"bar": "missed, with a mean error in a change of 0.70 eV, against a bar of 0.35 and 1.42 for predicting no change", "least_change_taken_as_resolved": "0.95 eV"}}}, "warnings": ["Only those faces of Sr₂B₂O₅ that have small cells were tried, so it may have one of lower energy.", "Nothing tests how far the two crystals would react in time, or whether this interface could be grown. Other faces, endings or oxygen contents can give very different values."], "caution": "Some of these results are doubtful; see the notes after them.", "substrate": {"formula": "Y3GaO6", "space_group": "Cmc2_1", "lattice_lengths_A": [8.82, 11.061, 5.396], "face": "(110)", "cells_in_the_ending": 1, "outer_planes_before_relaxing": "O, YO at 0.4 Å, GaO at 1.1 Å, YO at 1.9 Å", "on_the_relaxed_bare_face": "each element's outermost atom lies at a depth of 0.0 Å for O, 0.3 Å for Y and 0.7 Å for Ga", "hse06_gap_eV": 5.43, "r2scan_rvv10_gap_without_spin_orbit_coupling_eV": 4.34, "spin_orbit_coupling_included": true, "bare_ionisation_energy_eV": 6.37, "bare_electron_affinity_eV": 0.93}, "film": {"formula": "Sr2B2O5", "space_group": "P2_1/c", "lattice_lengths_A": [7.723, 5.335, 11.824], "face": "(101)", "cells_in_the_ending": 1, "outer_planes_before_relaxing": "Sr₂, B₄O₇ at 1.4 Å, O₃ at 1.7 Å, Sr₂ at 2.9 Å (the cut goes through a plane of Sr₃, and leaves it partly filled, with Sr₂)", "on_the_relaxed_bare_face": "each element's outermost atom lies at a depth of 0.0 Å for Sr, 0.8 Å for O and 1.0 Å for B", "note": "The lattice lengths are the unstrained crystal's, and the bare levels the strained film's.", "hse06_gap_eV": 6.17, "r2scan_rvv10_gap_without_spin_orbit_coupling_eV": 4.93, "spin_orbit_coupling_included": true, "bare_ionisation_energy_eV": 4.24, "bare_electron_affinity_eV": -1.93}, "fit": "1 cell of Sr₂B₂O₅(101) on 2 of Y₃GaO₆(110), with [010] along [001], in 76.3 Å² and 228 atoms; the film is strained by +1.1% and −2.5% in the plane and +0.7% along its normal", "values": {"valence_offset_eV": 0.13, "conduction_offset_eV": 0.86, "work_of_separation_J_per_m2": 1.51, "shortest_distance_across_A": 2.34, "interface_dipole_eV": -2.0, "alignment": "between types I and II, as the two valence edges are nearly level"}, "standard_errors": {}, "definitions": {"valence_offset_eV": "The film's valence edge less the substrate's.", "conduction_offset_eV": "The film's conduction edge less the substrate's.", "work_of_separation_J_per_m2": "The energy to part the interface into two relaxed slabs, with the film still strained.", "shortest_distance_across_A": "The shortest distance between an atom of the substrate and one of the film.", "interface_dipole_eV": "How far joining raises the film's levels against the substrate's, from where a common vacuum level puts them."}, "search": ["the learned potential PET-MAD, with D3's dispersion, relaxed 32 placings, and has a work of separation of 1.52 J/m² for this one", "Y₃GaO₆ ends, before relaxing and in one cell of its face, in O, YO at 0.4 Å, GaO at 1.1 Å, YO at 1.9 Å", "Sr₂B₂O₅ ends, before relaxing and in one cell of its face, in Sr₂, B₄O₇ at 1.4 Å, O₃ at 1.7 Å, Sr₂ at 2.9 Å (the cut goes through a plane of Sr₃, and leaves it partly filled, with Sr₂)"], "other_endings": [], "bonding": "shortest distance across 2.34 Å (O–Y, the film's atom first); contacts within 1.17 times their covalent radii and 0.7 Å of both atoms' shortest: O–Y 5.2 per nm² at 2.34–2.47 Å, Sr–O 7.9 per nm² at 2.41–2.78 Å, B–Y 1.3 per nm² at 2.97 Å, Sr–Ga 1.3 per nm² at 3.07 Å", "structure": {"cell_A": [[5.396, 0.0, 0.0], [0.0, 14.147, 0.0], [0.0, 0.0, 53.76]], "symbols": "O Y O Ga O Y O O Y O O Y O O Y O Ga O Y O O Y O Ga O Y O O Y O O Y O O Y O Ga O Y O O Y O Ga O Y O O Y O O Y O O Y O Ga O Y O O Y O Ga O Y O O Y O O Y O O Y O Ga O Y O O Y O Ga O Y O O Y O O Y O O Y O Ga O Y O O Y O Ga O Y O O Y O O Y O O Y O Ga O Y O Sr Sr O O O B O B O B O O B O O O Sr Sr Sr Sr O O O B O O B B O O B O O O Sr Sr Sr Sr O O O B O O B B O O B O O O Sr Sr Sr Sr O O O B O B O B O O B O O O Sr Sr Sr Sr O O O B O O B B O O B O O O Sr Sr Sr Sr O O O B O O B B O O B O O O Sr Sr", "substrate_atoms": 120, "positions_from_the_learned_potential_A": [[1.51, 6.77, 7.3], [2.26, 4.75, 7.58], [1.37, 2.82, 7.54], [2.21, 1.25, 8.03], [3.99, 1.38, 8.36], [5.18, 6.66, 8.96], [3.93, 4.74, 8.85], [1.18, 4.93, 9.4], [5.35, 3.0, 9.49], [1.27, 1.09, 9.72], [3.99, 6.8, 10.85], [2.69, 4.8, 11.02], [3.92, 2.92, 11.23], [1.21, 3.19, 11.53], [2.44, 1.34, 11.63], [1.4, 6.39, 12.24], [4.98, 6.58, 12.4], [4.01, 5.1, 13.01], [5.15, 3.15, 13.13], [4.2, 0.84, 13.47], [1.5, 1.51, 14.01], [2.45, 6.28, 14.34], [1.31, 4.33, 14.47], [2.28, 2.85, 15.07], [4.1, 3.04, 15.22], [5.15, 1.02, 15.79], [3.92, 6.24, 15.96], [1.22, 6.53, 16.2], [0.0, 4.61, 16.48], [1.31, 2.59, 16.65], [4.01, 1.34, 17.72], [2.7, 6.38, 17.89], [3.92, 4.47, 18.18], [1.22, 4.76, 18.41], [2.45, 2.9, 18.58], [1.4, 0.88, 19.15], [4.98, 1.08, 19.3], [4.01, 6.67, 19.9], [5.15, 4.72, 20.03], [4.2, 2.41, 20.36], [1.5, 3.09, 20.9], [2.45, 0.78, 21.24], [1.31, 5.9, 21.36], [2.29, 4.43, 21.93], [4.1, 4.62, 22.12], [5.16, 2.57, 22.64], [3.93, 0.72, 22.84], [1.25, 1.03, 23.13], [0.01, 6.19, 23.38], [1.33, 4.18, 23.5], [4.1, 2.88, 24.54], [2.74, 0.88, 24.83], [3.96, 6.12, 25.03], [1.27, 6.26, 25.54], [2.6, 4.43, 25.3], [1.55, 2.62, 26.21], [5.12, 2.69, 26.11], [4.23, 1.17, 26.67], [5.05, 6.26, 26.96], [4.28, 4.14, 26.97], [1.51, 13.84, 7.3], [2.26, 11.82, 7.58], [1.37, 9.89, 7.54], [2.21, 8.33, 8.03], [3.99, 8.45, 8.36], [5.18, 13.74, 8.96], [3.93, 11.81, 8.85], [1.18, 12.0, 9.4], [5.35, 10.07, 9.49], [1.27, 8.16, 9.72], [3.99, 13.87, 10.85], [2.69, 11.88, 11.02], [3.92, 10.0, 11.23], [1.21, 10.26, 11.53], [2.44, 8.41, 11.63], [1.4, 13.47, 12.24], [4.98, 13.65, 12.4], [4.01, 12.17, 13.01], [5.15, 10.22, 13.13], [4.2, 7.91, 13.47], [1.5, 8.59, 14.01], [2.45, 13.35, 14.34], [1.31, 11.4, 14.47], [2.28, 9.92, 15.07], [4.1, 10.11, 15.22], [5.15, 8.1, 15.79], [3.92, 13.31, 15.96], [1.22, 13.6, 16.2], [0.0, 11.69, 16.48], [1.31, 9.66, 16.65], [4.01, 8.41, 17.72], [2.7, 13.46, 17.89], [3.92, 11.54, 18.18], [1.22, 11.84, 18.41], [2.45, 9.97, 18.58], [1.4, 7.96, 19.15], [4.98, 8.15, 19.3], [4.01, 13.74, 19.9], [5.15, 11.79, 20.03], [4.2, 9.49, 20.36], [1.5, 10.16, 20.9], [2.45, 7.85, 21.24], [1.31, 12.98, 21.36], [2.27, 11.5, 21.98], [4.09, 11.67, 22.12], [5.13, 9.67, 22.73], [3.92, 7.8, 22.84], [1.21, 8.07, 23.13], [5.39, 13.26, 23.42], [1.29, 11.26, 23.54], [3.92, 9.93, 24.62], [2.68, 7.98, 24.82], [3.86, 13.1, 25.05], [1.17, 13.46, 25.41], [2.39, 11.54, 25.53], [1.28, 9.51, 26.02], [4.87, 9.72, 26.23], [3.96, 8.19, 26.83], [5.05, 13.23, 27.0], [4.11, 11.14, 27.12], [4.41, 13.29, 46.46], [0.86, 6.07, 46.31], [2.3, 4.3, 45.62], [3.16, 0.96, 45.65], [3.04, 11.76, 45.42], [1.84, 1.07, 45.44], [3.34, 9.49, 45.05], [1.23, 3.62, 45.15], [2.5, 7.35, 45.34], [3.61, 8.14, 45.23], [0.03, 4.25, 44.91], [1.27, 2.24, 44.88], [3.93, 10.77, 45.19], [0.94, 0.06, 45.59], [5.27, 11.0, 45.1], [4.85, 7.58, 45.17], [3.62, 5.55, 43.91], [1.45, 12.56, 43.78], [1.03, 9.07, 43.82], [4.47, 1.84, 43.69], [3.09, 13.89, 42.48], [2.43, 10.75, 42.36], [1.77, 7.33, 42.25], [3.78, 10.74, 42.22], [1.86, 5.02, 42.18], [2.87, 2.95, 42.25], [4.32, 13.36, 42.28], [1.68, 3.62, 42.14], [0.06, 14.1, 42.3], [4.55, 11.97, 42.14], [1.04, 6.2, 42.12], [4.59, 9.66, 42.09], [5.09, 6.1, 41.98], [0.51, 3.01, 41.9], [1.77, 1.04, 40.84], [3.72, 7.81, 40.69], [4.25, 4.17, 40.56], [0.8, 10.94, 40.41], [2.1, 8.99, 39.27], [2.88, 5.88, 39.23], [3.46, 2.37, 39.12], [1.53, 5.83, 39.09], [3.42, 0.08, 39.1], [2.43, 12.14, 39.07], [0.9, 8.41, 39.05], [3.6, 12.83, 39.03], [5.13, 9.1, 39.01], [0.73, 7.01, 38.98], [4.23, 1.26, 39.0], [0.76, 4.73, 38.97], [0.18, 1.21, 38.85], [4.8, 12.25, 38.81], [3.5, 10.3, 37.67], [1.55, 2.92, 37.53], [1.02, 13.43, 37.39], [4.46, 6.05, 37.24], [3.17, 4.1, 36.11], [2.39, 1.0, 36.07], [1.82, 11.63, 35.96], [3.74, 0.95, 35.92], [1.84, 9.34, 35.94], [4.37, 3.52, 35.89], [2.84, 7.25, 35.91], [1.67, 7.94, 35.87], [0.14, 4.21, 35.85], [4.54, 2.13, 35.82], [1.04, 10.52, 35.83], [4.51, 13.98, 35.8], [5.09, 10.48, 35.68], [0.47, 7.36, 35.65], [1.77, 5.42, 34.51], [3.72, 12.18, 34.36], [4.25, 8.55, 34.23], [0.8, 1.17, 34.08], [2.09, 13.35, 32.95], [2.89, 10.24, 32.88], [3.45, 6.7, 32.86], [1.55, 10.18, 32.69], [3.47, 4.4, 32.94], [2.37, 2.37, 32.64], [0.9, 12.75, 32.71], [3.56, 3.01, 32.71], [5.13, 13.44, 32.66], [0.73, 11.36, 32.63], [4.23, 5.58, 32.75], [0.78, 9.07, 32.51], [0.18, 5.57, 32.54], [4.74, 2.37, 32.52], [3.47, 0.45, 31.33], [1.63, 7.17, 31.21], [0.85, 3.66, 31.04], [4.47, 10.41, 30.93], [3.49, 8.31, 30.08], [2.13, 5.36, 29.52], [1.26, 1.61, 29.82], [3.46, 5.13, 29.62], [1.95, 13.58, 29.49], [2.47, 11.3, 29.86], [4.52, 7.62, 29.54], [1.96, 12.24, 29.04], [0.33, 8.18, 29.25], [4.41, 6.21, 29.27], [0.86, 0.36, 29.5], [4.01, 3.96, 29.98], [5.0, 14.1, 29.21], [1.47, 11.97, 27.78], [2.24, 9.43, 28.27], [3.05, 2.41, 28.36]], "relaxed_positions_A": [[1.51, 6.77, 7.3], [2.26, 4.75, 7.58], [1.37, 2.82, 7.54], [2.21, 1.25, 8.03], [3.99, 1.38, 8.36], [5.18, 6.66, 8.96], [3.93, 4.74, 8.85], [1.18, 4.93, 9.4], [5.35, 3.0, 9.49], [1.27, 1.09, 9.72], [3.99, 6.8, 10.85], [2.69, 4.8, 11.02], [3.92, 2.92, 11.23], [1.21, 3.19, 11.53], [2.44, 1.34, 11.63], [1.4, 6.39, 12.24], [4.98, 6.58, 12.4], [4.01, 5.1, 13.01], [5.15, 3.15, 13.13], [4.2, 0.84, 13.47], [1.5, 1.51, 14.01], [2.45, 6.28, 14.34], [1.31, 4.33, 14.47], [2.28, 2.85, 15.07], [4.1, 3.04, 15.22], [5.15, 1.02, 15.79], [3.92, 6.24, 15.96], [1.22, 6.53, 16.2], [0.0, 4.61, 16.48], [1.31, 2.59, 16.65], [4.01, 1.34, 17.72], [2.7, 6.38, 17.89], [3.92, 4.47, 18.18], [1.22, 4.76, 18.41], [2.45, 2.9, 18.58], [1.4, 0.88, 19.15], [4.98, 1.08, 19.3], [4.01, 6.67, 19.9], [5.15, 4.72, 20.03], [4.2, 2.41, 20.36], [1.5, 3.09, 20.9], [2.45, 0.78, 21.24], [1.31, 5.9, 21.36], [2.29, 4.43, 21.93], [4.1, 4.62, 22.12], [5.16, 2.57, 22.63], [3.93, 0.72, 22.84], [1.24, 1.03, 23.12], [0.01, 6.19, 23.37], [1.32, 4.18, 23.5], [4.1, 2.88, 24.54], [2.74, 0.88, 24.82], [3.95, 6.12, 25.02], [1.27, 6.25, 25.54], [2.6, 4.43, 25.29], [1.55, 2.62, 26.19], [5.12, 2.69, 26.11], [4.23, 1.17, 26.68], [5.04, 6.27, 26.95], [4.28, 4.15, 26.97], [1.51, 13.84, 7.3], [2.26, 11.82, 7.58], [1.37, 9.89, 7.54], [2.21, 8.33, 8.03], [3.99, 8.45, 8.36], [5.18, 13.74, 8.96], [3.93, 11.81, 8.85], [1.18, 12.0, 9.4], [5.35, 10.07, 9.49], [1.27, 8.16, 9.72], [3.99, 13.87, 10.85], [2.69, 11.88, 11.02], [3.92, 10.0, 11.23], [1.21, 10.26, 11.53], [2.44, 8.41, 11.63], [1.4, 13.47, 12.24], [4.98, 13.65, 12.4], [4.01, 12.17, 13.01], [5.15, 10.22, 13.13], [4.2, 7.91, 13.47], [1.5, 8.59, 14.01], [2.45, 13.35, 14.34], [1.31, 11.4, 14.47], [2.28, 9.92, 15.07], [4.1, 10.11, 15.22], [5.15, 8.1, 15.79], [3.92, 13.31, 15.96], [1.22, 13.6, 16.2], [0.0, 11.69, 16.48], [1.31, 9.66, 16.65], [4.01, 8.41, 17.72], [2.7, 13.46, 17.89], [3.92, 11.54, 18.18], [1.22, 11.84, 18.41], [2.45, 9.97, 18.58], [1.4, 7.96, 19.15], [4.98, 8.15, 19.3], [4.01, 13.74, 19.9], [5.15, 11.79, 20.03], [4.2, 9.49, 20.36], [1.5, 10.16, 20.9], [2.45, 7.85, 21.24], [1.31, 12.98, 21.36], [2.27, 11.5, 21.98], [4.09, 11.68, 22.13], [5.13, 9.67, 22.72], [3.92, 7.8, 22.84], [1.21, 8.07, 23.12], [5.39, 13.26, 23.42], [1.29, 11.26, 23.55], [3.92, 9.94, 24.61], [2.68, 7.99, 24.81], [3.86, 13.1, 25.05], [1.16, 13.46, 25.41], [2.39, 11.54, 25.53], [1.27, 9.5, 26.01], [4.87, 9.72, 26.23], [3.96, 8.2, 26.83], [5.05, 13.22, 27.0], [4.11, 11.14, 27.12], [4.41, 13.28, 46.45], [0.87, 6.06, 46.3], [2.31, 4.3, 45.61], [3.17, 0.96, 45.65], [3.04, 11.76, 45.42], [1.85, 1.07, 45.43], [3.35, 9.49, 45.05], [1.24, 3.62, 45.14], [2.51, 7.35, 45.33], [3.61, 8.13, 45.22], [0.04, 4.24, 44.9], [1.27, 2.24, 44.88], [3.94, 10.77, 45.18], [0.95, 0.06, 45.59], [5.27, 11.0, 45.1], [4.85, 7.58, 45.16], [3.63, 5.54, 43.91], [1.46, 12.56, 43.77], [1.04, 9.07, 43.81], [4.48, 1.84, 43.69], [3.1, 13.89, 42.47], [2.44, 10.74, 42.35], [1.77, 7.33, 42.25], [3.79, 10.74, 42.22], [1.87, 5.02, 42.17], [2.87, 2.95, 42.24], [4.32, 13.36, 42.27], [1.69, 3.61, 42.13], [0.07, 14.1, 42.3], [4.56, 11.96, 42.14], [1.05, 6.2, 42.11], [4.6, 9.66, 42.08], [5.1, 6.09, 41.97], [0.52, 3.0, 41.9], [1.78, 1.03, 40.83], [3.72, 7.8, 40.68], [4.26, 4.17, 40.55], [0.81, 10.93, 40.4], [2.11, 8.99, 39.26], [2.89, 5.88, 39.23], [3.46, 2.36, 39.12], [1.54, 5.83, 39.08], [3.43, 0.07, 39.09], [2.44, 12.14, 39.07], [0.91, 8.41, 39.05], [3.61, 12.82, 39.02], [5.13, 9.1, 39.01], [0.74, 7.01, 38.98], [4.24, 1.26, 38.99], [0.76, 4.72, 38.96], [0.19, 1.21, 38.84], [4.81, 12.24, 38.81], [3.51, 10.3, 37.67], [1.56, 2.92, 37.53], [1.03, 13.43, 37.39], [4.47, 6.05, 37.24], [3.18, 4.1, 36.1], [2.39, 0.99, 36.07], [1.82, 11.62, 35.95], [3.74, 0.94, 35.92], [1.85, 9.34, 35.93], [4.37, 3.52, 35.89], [2.85, 7.25, 35.9], [1.67, 7.94, 35.86], [0.15, 4.21, 35.84], [4.55, 2.12, 35.81], [1.05, 10.52, 35.83], [4.52, 13.98, 35.8], [5.1, 10.47, 35.68], [0.48, 7.36, 35.64], [1.78, 5.41, 34.5], [3.72, 12.18, 34.36], [4.26, 8.55, 34.23], [0.81, 1.16, 34.08], [2.1, 13.35, 32.94], [2.9, 10.24, 32.88], [3.46, 6.7, 32.86], [1.56, 10.18, 32.69], [3.45, 4.41, 32.9], [2.37, 2.36, 32.66], [0.91, 12.75, 32.71], [3.56, 3.01, 32.71], [5.13, 13.43, 32.65], [0.74, 11.35, 32.65], [4.23, 5.59, 32.74], [0.79, 9.07, 32.51], [0.18, 5.57, 32.54], [4.74, 2.38, 32.54], [3.48, 0.45, 31.33], [1.63, 7.17, 31.2], [0.86, 3.65, 31.05], [4.48, 10.41, 30.93], [3.49, 8.31, 30.08], [2.16, 5.35, 29.54], [1.27, 1.61, 29.83], [3.49, 5.13, 29.62], [1.97, 13.58, 29.46], [2.47, 11.3, 29.86], [4.52, 7.62, 29.54], [1.97, 12.23, 29.03], [0.32, 8.2, 29.25], [4.43, 6.21, 29.28], [0.88, 0.35, 29.5], [4.03, 3.94, 29.97], [5.02, 14.08, 29.21], [1.47, 11.96, 27.78], [2.24, 9.43, 28.27], [3.02, 2.44, 28.34]], "largest_force_eV_per_A": 0.027}, "notes_on_the_results": {"warnings": ["Sr₂B₂O₅'s bare levels, and so the dipole, are those of its partly filled plane, and may be far from a real surface's. So may the line-up, where the crystals hardly bond.", "The joined cell has rearranged, moving an atom of O in Sr₂B₂O₅ by 1.8 Å, and another search could end elsewhere."]}, "run_times": ["structure search with the learned potential PET-MAD and D3 (228 atoms): 990 s on 16 vCPUs (AMD EPYC).", "r²SCAN+rVV10 potentials and edges of a bulk crystal in our DFT code, 2 runs (20 to 36 atoms): 8 to 9 s each on 16 vCPUs (AMD EPYC).", "HSE06 band edges of a bulk crystal in our DFT code, 2 runs (20 to 36 atoms): 7 to 28 s each on 60 vCPUs (AMD EPYC).", "r²SCAN+rVV10 relaxation of a slab in our DFT code, 3 runs (108 to 228 atoms): 160 to 711 s each on 16 vCPUs (Intel Xeon).", "r²SCAN+rVV10 single point of a slab in our DFT code, 3 runs (108 to 228 atoms): 63 to 212 s each on 16 vCPUs (Intel Xeon)."]}